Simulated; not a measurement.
{"formula": "AgGa3Cr8Se16", "space_group": "P-4m2", "property": "Bader charges", "method": {"name": "r²SCAN, with Bader's analysis of the density", "program": "our DFT code", "known_error": "In our tests on over 100 crystals, our DFT code's and VASP's mean charges of an element differed by 0.01 e in the median, and by about 0.3 e at most, in perchlorates, where our DFT code's match a calculation with all the electrons."}, "notes": ["Sites are numbered by element in the order of the structure's list, and are given only where an element's atoms differ by 0.05 e or more.", "A Bader charge is not an oxidation state: in a salt it's usually smaller, and in an alloy it also counts how the atoms share the space.", "Our own script averages the atoms' charges, and gives any maximum of the density on a bond between two like atoms of a non-metal or metalloid to those atoms.", "Electrons between the atoms, as in an electride, count as an atom's unless the density has a maximum there.", "The remaining notes are on the crystal's structure and ground state.", "Without a U, r²SCAN can turn an insulating sulfide or selenide with moments into a metal, as r²SCAN did GaV₄S₈ in our tests, though most such metals had no gap in HSE06 either.", "r²SCAN can give a metal moments that are too large, or that the real one lacks, and can choose the wrong order."], "structure": {"cell": {"a": 7.536, "c": 10.635}, "sites": [["Ag", "1a", 0, 0, 0], ["Ga", "1c", 0.5, 0.5, 0.5], ["Ga", "2g", 0, 0.5, 0.2473], ["Cr", "4j", 0.2525, 0, 0.3762], ["Cr", "4k", 0.2453, 0.5, 0.8707], ["Se", "4j", 0.2303, 0, 0.6179], ["Se", "4j", 0.2776, 0, 0.1419], ["Se", "4k", 0.2331, 0.5, 0.6308], ["Se", "4k", 0.268, 0.5, 0.1137]], "relaxed_in": "r²SCAN", "starting_structure": "a guess, made by putting other elements into another crystal's structure, and relaxing or resizing it with learned potentials"}, "values": {"mean_charges_e": {"Ag": 0.35, "Ga": 1.02, "Cr": 1.25, "Se": -0.84}, "charges_of_unlike_sites_e": {"Se1": -0.86, "Se2": -0.78, "Se3": -0.84, "Se4": -0.86}, "mean_basin_volumes_Å3": {"Ag": 22.6, "Ga": 16.2, "Cr": 11.0, "Se": 27.8}}, "ground_state": {"method": "r²SCAN", "program": "our DFT code", "energy_above_hull_meV_per_atom": 12, "magnetic_order": "ferromagnetic"}, "run_times": {"this_property": ["Our DFT code, r²SCAN single point with Bader charges (28 atoms, 200 k-points, spin-polarised): 3.2 min on 16 vCPUs (AMD EPYC)."]}}